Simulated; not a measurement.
{"reaction": "BCl3 + SiF2 → BCl2SiClF2", "what": "Insertion in the gas: SiF2 inserts into the B–Cl bond.", "about": "One reaction of two uncharged molecules in the gas. The first is a precursor for atomic layer or chemical vapour deposition, a fragment of one or the product of its earlier exchanges, and the other a co-reactant, etchant, by-product or radical that it may meet. Such reactions run where doses overlap, and are only analogues of those on a surface. The reaction was listed by rule, so the same pair may react faster in another way, and its molecules may never have been made. Each is taken as a monomer, though some, such as BH3 and many of Al's, dimerise. Formulas show which atoms are joined, and no multiple bonds.", "method": {"program": "PySCF 2.15.1, in Gaussian basis sets with density fitting. Elements beyond Kr have scalar-relativistic core potentials, and lighter ones no relativity.", "search": "The learned potential OrbMol-v2 searched each molecule's shapes, conformers and spins. It sought the path from random guesses with the bonds half made, and by drawing the free molecules together, and followed each saddle down on both sides. Isomers of one complex are taken to interconvert freely.", "structures": "The lowest few forms of each molecule and the lowest path's saddles were relaxed in ωB97X-D3(BJ), in def2-TZVP with def2-SVP on C and H. So were that path's intermediates, and the reactants' complex and the deepest one where the potential binds them by over 34 kJ/mol, in one whole spin. That functional also gave the harmonic vibrations (by finite differences), the dipoles, the Mayer bond orders and the Hirshfeld charges, whose free atoms are spherical, spin-restricted Hartree–Fock ones.", "energies": "Single points on those structures in def2-TZVPD, with no counterpoise correction. ωB97M-V is the main method, and each molecule has the spin that is lowest in it. Open shells are unrestricted, and so is a singlet saddle, pair's complex or molecule with a partly filled d shell, where ωB97X-D3(BJ) finds that lower. Those states were tested for stability only in that functional, from which the others start. The d⁰ molecules of Cr, Ru and Os were tested too, unless a doubt says otherwise, but are taken as open shells only where all four functionals prefer that by 8 kJ/mol or more, since exact exchange favours it. Other singlet molecules are restricted and untested. r²SCAN has no exact exchange, and usually puts barriers too low. Spin–orbit coupling is left out, but for the levels of free O, OH and halogen atoms, which are from separate first-order PBE0 runs in our DFT code.", "CCSD(T)": "On restricted Hartree–Fock orbitals with a frozen core, in def2-TZVPP, plus MP2's change on going to def2-QZVPP. It isn't extrapolated to a complete basis. Transition metals' outer s and p shells, and the d shells of Ga to Br and In to I, are correlated in these valence bases with no counterpoise correction, which overbinds their saddles and complexes (by up to 26 kJ/mol, or 39%, in a few tests in MP2).", "thermal_terms": "Ideal gases at 1 bar, of rigid rotors with unscaled harmonic vibrations, each in one conformer. The entropy of modes under about 100 cm⁻¹ is damped by Grimme's formula. All the methods share these terms.", "rates": "Transition-state theory from the free reactants over each saddle, with Eckart's tunnelling. That is in series with their meeting, as hard spheres 5 Å across, and with the products' parting, by detailed balance with such a meeting (or for a single product, with its falling apart at kT/h). They're forward rates, in the limit of high pressure, with any complex in a steady state. An error of 10 kJ/mol changes one eightfold at 300 °C. The shared entropies' error can be tenfold too, and isn't in the spread."}, "known_errors": ["Against measurements on small molecules, ωB97M-V missed three of our five marks. Its reaction enthalpies are off by 7 kJ/mol on average (8%) in 27 cases with no transition metal, which passed, and by 20 (24%) in 14 with one, which missed. Its 16 rates of abstraction are off threefold on average, which passed. Its 12 other rates are off twentyfold, and their changes between like cases by 106%, which missed. The worst are its only two of transition metals: Ti(NMe2)4 with NH3 is ten million times too slow, for no known reason, and Fe(CO)4 with H2, which changes spin, 20,000 times too fast. Its 20 activation energies are off by 7 kJ/mol (42%), which missed. In that order CCSD(T), which lacks that Ti case, is off by 6%, 16%, elevenfold, eightfold and 21%. Four more cases have no calculated rate. Nearly all the rates are of silanes and germanes, and none is of Mo, W, Ru, Rh or Ir, nor of an exchange between centres, a silylation, an addition to an oxo or a transfer of O.", "In 47 random cases with a rate, most of them small, a separate search from other random starts gave one over ten times higher in 1 (2%), by 300,000 times, and over ten times lower in 2.", "DFT refines only the potential's lowest saddle for a stage, unless that fails. "], "molecules": {"BCl3": {"spin": "singlet", "reacting_bonds": ["B–Cl 1.74 Å, order 1.33"], "charges_e": ["B +0.16"], "dipole_D": 0.0, "symmetry_number": 6}, "SiF2": {"spin": "singlet", "dipole_D": 1.09, "symmetry_number": 2}, "BCl2SiClF2": {"spin": "singlet", "reacting_bonds": ["B–Si 2.00 Å, order 0.91", "Si–Cl 2.03 Å, order 1.21"], "charges_e": ["B +0.07", "Si +0.42"], "dipole_D": 1.27, "symmetry_number": 1}}, "the_parted_bond_in_the_product": "B–Cl 3.30 Å, order 0.04", "reaction_enthalpy_at_298_K_kJ_mol": {"ωB97M-V": -126.4, "PW6B95-D3(BJ)": -136.9, "PBE0-D3(BJ)": -151.1, "r²SCAN-D4": -159.3, "CCSD(T)": -141.9, "range": "32.9 kJ/mol, 23% of their mean size", "signs": "agree"}, "of_which_zero_point_kJ_mol": 7.5, "reaction_entropy_at_298_K_J_mol_K": -150.1, "ωB97M-V_reaction_free_energy_at_1_bar_kJ_mol": {"100 °C": -69.7, "200 °C": -53.8, "300 °C": -38.0, "400 °C": -22.3}, "paths": [{"whole_spin": "singlet", "tries": 192, "path": "The lowest found. A lower one may exist.", "stages": [{"saddle_between": "the reactants' complex and the product, by descents in DFT", "imaginary_mode_cm-1": "210i", "enthalpy_over_the_free_reactants_at_298_K_kJ_mol": {"ωB97M-V": 17.8, "PW6B95-D3(BJ)": 10.9, "PBE0-D3(BJ)": 1.1, "r²SCAN-D4": 0.5, "CCSD(T)": 20.6, "range": "20.1 kJ/mol, 197% of their mean size", "signs": "too near zero to tell"}, "of_which_zero_point_kJ_mol": 1.4, "entropy_at_298_K_J_mol_K": -147.1, "parting": ["B–Cl 1.79 Å, order 1.16"], "forming": ["B–Si 2.54 Å, order 0.36", "Si–Cl 2.88 Å, order 0.18"], "charge_on_the_first_reactants_atoms_e": -0.04, "structure_Å": "Cl 0.00 0.00 0.00; B 0.16 -0.10 -1.74; Cl 0.07 -1.65 -2.55; Cl 1.00 1.24 -2.59; F -2.08 1.29 -4.19; Si -1.87 1.16 -2.61; F -2.14 2.65 -2.11"}]}], "rates": {"°C": [100, 200, 300, 400], "log10_rate_constant_cm3_per_molecule_and_s": {"ωB97M-V": [-16.7, -16.1, -15.7, -15.4], "PW6B95-D3(BJ)": [-15.7, -15.3, -15.0, -14.8], "PBE0-D3(BJ)": [-14.4, -14.3, -14.2, -14.1], "r²SCAN-D4": [-14.4, -14.3, -14.2, -14.1], "CCSD(T)": [-17.1, -16.4, -15.9, -15.6], "range": [2.7, 2.1, 1.7, 1.5]}, "ωB97M-V_log10_chance_per_collision": [-7.2, -6.7, -6.3, -6.0], "ωB97M-V_limited_at_300_°C_by": "a saddle", "ωB97M-V_tunnelling_factor_at_the_highest_saddle": [1.0, 1.0, 1.0, 1.0]}, "doubts": ["A single product has to lose its energy in collisions, so at a reactor's low pressure the rate can be far lower, or the product may fall apart in another way."], "run_times": ["search over shapes, conformers and spins, with the learned potential OrbMol-v2, 3 runs (3 to 7 atoms): 10 to 19 s each on 4 vCPUs (AMD EPYC).", "ωB97X-D3(BJ) relaxations and vibrations, and single points in four functionals, in PySCF, 2 runs (3 to 4 atoms): 40 to 66 s each on 4 vCPUs (AMD EPYC).", "ωB97X-D3(BJ) relaxations and vibrations, and single points in four functionals, in PySCF (7 atoms): 763 s on 8 vCPUs (AMD EPYC).", "search for a reaction's path, with the learned potential OrbMol-v2, 2 runs (7 atoms): 144 to 184 s each on 16 vCPUs (AMD EPYC).", "ωB97X-D3(BJ) saddle search and vibrations, and single points in four functionals, in PySCF (7 atoms): 882 s on 8 vCPUs (AMD EPYC).", "CCSD(T) in a triple-zeta basis, and MP2 in that and a quadruple-zeta one, in PySCF, 2 runs (7 atoms): 743 to 921 s each on 8 vCPUs (AMD EPYC).", "CCSD(T) in a triple-zeta basis, and MP2 in that and a quadruple-zeta one, in PySCF, 2 runs (3 to 4 atoms): 43 to 63 s each on 4 vCPUs (AMD EPYC)."]}